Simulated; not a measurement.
{"formula": "Ca2CmTaO6", "space_group": "Pc", "property": "magnetic ground state among collinear orders", "method": {"name": "r²SCAN", "program": "dft", "known_error": "On compounds of Ce, Yb and the actinides in our tests, it told rightly whether a magnet has a net moment or is an antiferromagnet in 29 of 41, and gave moments to 30 of 43 that have no magnetic order."}, "notes": ["The moments are spins alone, and a site's is that within a sphere whose radius is about 0.4 of its atom's shortest bond.", "The values with spin–orbit coupling rest on a further run, with no atom moved and the spins started along c. All the others leave it out.", "Nearly all the compounds of Cm from which the hull is built are copies of like elements' compounds, so a missing competing phase is likelier than usual.", "In a wide-gap oxide of Ti, V, Nb, Ta, Mo or W, the gap in r²SCAN is typically 0 to 15% below the measured edge of absorption, by our tests.", "With spin–orbit coupling a gap in r²SCAN is usually too narrow, so it needn't be nearer the real one than the gap without."], "caution": "Some of these results are doubtful; see the notes after them.", "structure": {"cell": {"a": 5.592, "b": 5.879, "c": 9.828, "beta": 124.34}, "sites": [["Ca", "2a", 0, 0.1953, 0], ["Ca", "2a", 0.2295, 0.2463, 0.7463], ["Cm", "2a", 0.4567, 0.3099, 0.4905], ["Ta", "2a", 0.7294, 0.2471, 0.2452], ["O", "2a", 0.0807, 0.0734, 0.3046], ["O", "2a", 0.3904, 0.428, 0.1938], ["O", "2a", 0.4944, 0.0392, 0.6741], ["O", "2a", 0.6207, 0.3049, 0.0179], ["O", "2a", 0.8325, 0.1909, 0.4751], ["O", "2a", 0.9812, 0.4741, 0.8209]], "relaxed_in": "r²SCAN", "starting_structure": "a guess, made by putting other elements into another crystal's structure, with its cell estimated from like compounds, by learned potentials and a fit to DFT's volumes"}, "values": {"magnetic_order": "ferromagnetic", "kind_of_order_is_decided_in_this_method": false, "net_moment_μB_per_formula_unit": 7.0, "magnetisation_T": 0.61, "site_moments_μB": {"Cm": 6.35}, "with_spin_orbit": {"sizes_of_spin_moments_μB": {"Cm": 6.17}, "net_spin_moment_μB_per_formula_unit": 6.83}, "without_it_on_the_same_k_points": {"sizes_of_spin_moments_μB": {"Cm": 6.35}, "net_spin_moment_μB_per_formula_unit": 7.0}, "list_of_orders": [{"order": "spins opposed in none of the Cm–Cm pairs at 5.40 Å, all at 5.42 Å and all at 5.88 Å", "energy_meV_per_magnetic_atom": -0.3}, {"order": "spins opposed in half of the Cm–Cm pairs at 5.40 Å, half at 5.42 Å and all at 5.88 Å", "energy_meV_per_magnetic_atom": -0.2}, {"order": "spins opposed in all of the Cm–Cm pairs at 5.40 Å, none at 5.42 Å and all at 5.88 Å", "energy_meV_per_magnetic_atom": -0.2}, {"order": "spins opposed in none of the Cm–Cm pairs at 5.40 Å, none at 5.42 Å and all at 5.88 Å", "energy_meV_per_magnetic_atom": -0.2}, {"order": "parallel spins", "energy_meV_per_magnetic_atom": 0}]}, "ground_state": {"method": "r²SCAN", "program": "dft", "energy_above_hull_meV_per_atom": 0}, "notes_on_the_results": {"notes": ["By their coarse meshes of k-points, the list's energies can be several meV off.", "The lowest orders that were compared lie within 1 meV per magnetic atom of each other, so in this method the crystal would order only below about 10 K, if at all, unless other pairs of spins couple more strongly.", "The magnetic order is undecided, since the lowest states are too close to rank with confidence. One of them has opposed spins and no net moment, and the values are for another. The pairs that O bridges at over 140° are Cm–O–Cm at 5.40 Å (156°).", "No state is clearly lower than this one, of those found from 12 collinear starts. The list's distances and energies, per Cm, are from rougher runs with fewer k-points, on the structure relaxed from parallel spins. With the full k-points, and relaxed only where that promised a gain, the best other state lies 0.2 meV per Cm lower. That is so slight that parallel spins are shown by convention. The gap depends on the order: in r²SCAN and on the same k-points, another state, with opposed spins and no net moment, has a gap that is 0.20 eV wider. The list leaves out further states, from −0.1 up."]}}